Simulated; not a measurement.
{"formula": "CaRhIn6", "space_group": "P4/mmm", "property": "Bader charges", "method": {"name": "r²SCAN, with Bader's analysis of the density", "program": "our DFT code", "known_error": "In our tests on over 100 crystals, our DFT code's and VASP's mean charges of an element differed by 0.01 e in the median, and by about 0.3 e at most, in perchlorates, where our DFT code's match a calculation with all the electrons."}, "notes": ["Sites are numbered by element in the order of the structure's list, and are given only where an element's atoms differ by 0.05 e or more.", "A Bader charge is not an oxidation state: in a salt it's usually smaller, and in an alloy it also counts how the atoms share the space.", "Our own script averages the atoms' charges, and gives any maximum of the density on a bond between two like atoms of a non-metal or metalloid to those atoms.", "Electrons between the atoms, as in an electride, count as an atom's unless the density has a maximum there."], "values": {"mean_charges_e": {"Ca": 1.4, "Rh": -0.99, "In": -0.07}, "charges_of_unlike_sites_e": {"In1": -0.67, "In2": 0.23}, "mean_basin_volumes_Å3": {"Ca": 17.2, "Rh": 22.0, "In": 26.7}}, "structure": {"cell": {"a": 4.556, "c": 9.62}, "sites": [["Ca", "1a", 0, 0, 0], ["Rh", "1b", 0, 0, 0.5], ["In", "2h", 0.5, 0.5, 0.1423], ["In", "4i", 0, 0.5, 0.3408]], "relaxed_in": "r²SCAN", "starting_structure": "a guess, made by putting other elements into a known structure and scaling its cell"}, "ground_state": {"method": "r²SCAN", "program": "our DFT code", "energy_above_hull_meV_per_atom": 55, "magnetic_order": "none"}, "run_times": {"this_property": ["Our DFT code, r²SCAN single point with Bader charges (8 atoms, 432 k-points): 16 s on 4 vCPUs (AMD EPYC)."]}}